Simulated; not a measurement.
{"material": "Cmcm NiB(010) on 4H SiC(10-10)", "family": "metals on semiconductors and insulators", "design": {"substrate": "SiC 4H", "film": "NiB", "fit": 1}, "method": "One abrupt interface between two stoichiometric slabs in vacuum, at 0 K, with the film strained to the substrate. Indices are on the axes of each space group's standard setting. Each crystal was relaxed beforehand in r²SCAN+rVV10 in VASP. The learned potential PET-MAD ranked its faces and endings, and with D3 chose the arrangement, and but for magnetic metals and some other magnets set the film's thinning and inner displacements and each slab's far face, which DFT holds as they are. r²SCAN+rVV10 in our DFT code (PAW, 480 eV, dipole correction) relaxed up to 6 Å on each side of the interface, and the same atoms of each slab alone, for up to three pairs of endings. The values are those of the pair with the highest work of separation less the cost of its two cuts, which is the potential's less what the bare slabs gain in DFT. Band edges are those of the unstrained bulk crystals in HSE06, plus any spin–orbit shift from r²SCAN in VASP, lined up by the atoms' potentials in each slab's middle, and followed to the interface along any field there.", "check_against_measurements": {"summary": "The barriers were compared with published measurements on 249 pairs, whatever face was measured and with a pair's two barriers related by its measured gap, and were 0.45 eV off for electrons and 0.53 for holes (root mean square), with the largest misses on wide gaps. Their differences between two substrates under one metal beat predicting none, though for electrons only narrowly without the gaps of over 5 eV, but those between two metals on one substrate didn't: they were 0.44 eV off against 0.38, though 70% of those measured at 0.2 eV or more had the right sign. The works were compared with those of 62 pairs, mostly from liquid drops on ceramics or glass and then raised by 28% (the median by which the solid metals' calculated surface energies exceed their liquids' measured surface tensions), and were 0.76 J/m² too high on average, most of all on nitrides, SiC and diamond, and their differences were worse than predicting none (1.04 against 0.54 J/m²). The dipole is unchecked. Where two metals' barriers were calculated to differ by 0.65 eV or more, the measured difference was typically a third of that, so a ranking of metals is the calculation's, and may not hold in real contacts. The 25 electron barriers that were calculated at 0.6 eV or less, with 1.5 eV or more for holes, were 0.5 eV too low on average. About a fifth of the library was added after this comparison: most of its magnets, ordered alloys and semimetals, every crystal of over 24 atoms, and those with Pr, Nd or a noble gas. Eleven electron barriers with those metals, seven of them Cr's, were then 0.77 eV off, or 0.43 without Cr on BN, which was 2.2 eV too low. Three more were stopped unfinished.", "properties": {"electron barrier": {"bar": "missed, with an error in a change of substrate of 0.63 eV, against a bar of 0.40 and 1.31 for predicting no change", "least_change_taken_as_resolved": "0.65 eV"}, "hole barrier": {"bar": "missed, with an error in a change of substrate of 0.80 eV, against a bar of 0.40 and 1.71 for predicting no change", "least_change_taken_as_resolved": "0.8 eV"}}, "failed": {"a barrier's change between two metals on one substrate": "an error of 0.44 eV, against a bar of 0.40 and 0.38 for predicting no change", "work of separation": "an error in a change of 1.04 J/m², against a bar of 0.45 and 0.54 for predicting no change"}}, "known_limit": "Against measurements of liquid metals on crystals with a gap, this method's works of separation did worse than predicting no change. They are those of ideal, clean faces, and can be many times the measured ones, above all on diamond, SiC and nitrides.", "warnings": ["Nothing tests how far the two crystals would react in time, or whether this interface could be grown. Other faces, endings or oxygen contents can give very different values."], "caution": "Some of these results are doubtful; see the notes after them.", "substrate": {"formula": "SiC", "space_group": "P6_3mc (4H)", "lattice_lengths_A": [3.074, 3.074, 10.063], "face": "(10-10)", "cells_in_the_ending": 1, "outer_planes_before_relaxing": "SiC, Si₂C₂ at 0.9 Å, SiC at 1.8 Å, SiC at 2.7 Å", "on_the_relaxed_bare_face": "each element's outermost atom lies at a depth of 0.0 Å for C and 0.1 Å for Si", "hse06_gap_eV": 3.14, "r2scan_rvv10_gap_without_spin_orbit_coupling_eV": 2.57, "spin_orbit_coupling_included": false, "bare_ionisation_energy_eV": 6.39, "bare_electron_affinity_eV": 3.25}, "film": {"formula": "NiB", "space_group": "Cmcm", "lattice_lengths_A": [2.908, 7.304, 2.959], "face": "(010)", "cells_in_the_ending": 1, "outer_planes_before_relaxing": "Ni, B at 0.6 Å, B at 1.6 Å, Ni at 2.1 Å", "on_the_relaxed_bare_face": "each element's outermost atom lies at a depth of 0.0 Å for Ni and 0.4 Å for B", "note": "The lattice lengths are the unstrained crystal's, and the bare levels the strained film's.", "bare_work_function_eV": 5.18}, "fit": "7 cells of NiB(010) on 2 of SiC(10-10), with [001] along [1-210], in 61.9 Å² and 196 atoms; the film is strained by +3.9% and −1.1% in the plane and −0.5% along its normal", "values": {"electron_barrier_eV": 1.65, "hole_barrier_eV": 1.5, "work_of_separation_J_per_m2": 2.78, "shortest_distance_across_A": 1.68, "interface_dipole_eV": 0.29}, "standard_errors": {}, "definitions": {"electron_barrier_eV": "The substrate's conduction edge less the Fermi level.", "hole_barrier_eV": "The Fermi level less the substrate's valence edge.", "work_of_separation_J_per_m2": "The energy to part the interface into two relaxed slabs, with the film still strained.", "shortest_distance_across_A": "The shortest distance between an atom of the substrate and one of the film.", "interface_dipole_eV": "How far joining raises the film's levels against the substrate's, from where a common vacuum level puts them."}, "search": ["the learned potential PET-MAD, with D3's dispersion, relaxed 32 placings, and has a work of separation of 3.08 J/m² for this one", "SiC ends, before relaxing and in one cell of its face, in SiC, Si₂C₂ at 0.9 Å, SiC at 1.8 Å, SiC at 2.7 Å", "NiB ends, before relaxing and in one cell of its face, in Ni, B at 0.6 Å, B at 1.6 Å, Ni at 2.1 Å"], "other_endings": [], "bonding": "shortest distance across 1.68 Å (B–C, the film's atom first); contacts within 1.17 times their covalent radii and 0.7 Å of both atoms' shortest: B–C 3.2 per nm² at 1.68–1.78 Å, Ni–C 4.8 per nm² at 2.04–2.28 Å, B–Si 3.2 per nm² at 2.11–2.18 Å, Ni–Si 11.3 per nm² at 2.31–2.48 Å", "structure": {"cell_A": [[3.074, 0.0, 0.0], [0.0, 20.126, 0.0], [0.0, 0.0, 43.2]], "symbols": "Si C Si Si C C Si C Si C Si Si C C Si C Si C Si Si C C Si C Si C Si Si C C Si C Si C Si Si C C Si C Si C Si Si C C Si C Si C Si Si C C Si C Si C Si Si C C Si C Si C Si Si C C Si C Si C Si Si C C Si C Si C Si Si C C Si C Si C Si Si C C Si C Si C Si Si C C Si C Si C Si Si C C Si C Ni B B Ni Ni B B Ni Ni B B Ni Ni B B Ni Ni B B Ni Ni B B Ni Ni B B Ni Ni B B Ni Ni B B Ni Ni B B Ni Ni B B Ni Ni B B Ni Ni B B Ni Ni B B Ni Ni B B Ni Ni B B Ni Ni B B Ni Ni B B Ni Ni B B Ni Ni B B Ni Ni B B Ni", "substrate_atoms": 112, "positions_from_the_learned_potential_A": [[1.54, 2.4, 7.59], [1.54, 0.69, 7.53], [3.07, 20.05, 8.14], [3.07, 5.07, 8.45], [3.07, 8.19, 8.38], [3.07, 3.26, 8.15], [1.54, 7.62, 9.11], [1.54, 5.69, 9.19], [0.0, 2.47, 10.09], [3.07, 0.63, 10.06], [1.54, 0.0, 10.93], [1.54, 5.05, 10.99], [1.54, 8.18, 10.97], [1.54, 3.17, 10.92], [3.07, 7.58, 11.83], [3.07, 5.66, 11.83], [1.54, 2.52, 12.72], [1.54, 0.62, 12.72], [3.07, 0.0, 13.61], [3.07, 5.03, 13.61], [3.07, 8.18, 13.61], [3.07, 3.15, 13.61], [1.54, 7.55, 14.5], [1.54, 5.66, 14.5], [0.0, 2.52, 15.39], [0.0, 0.62, 15.39], [1.54, 0.0, 16.27], [1.54, 5.03, 16.27], [1.54, 8.18, 16.27], [1.54, 3.15, 16.27], [3.07, 7.55, 17.16], [3.07, 5.66, 17.16], [1.54, 2.52, 18.05], [1.54, 0.62, 18.05], [3.07, 0.0, 18.94], [3.07, 5.03, 18.94], [3.07, 8.18, 18.94], [3.07, 3.15, 18.94], [1.54, 7.55, 19.82], [1.54, 5.66, 19.82], [3.07, 2.53, 20.74], [0.0, 0.63, 20.72], [1.54, 0.03, 21.62], [1.53, 5.03, 21.61], [1.53, 8.19, 21.58], [1.54, 3.15, 21.63], [3.07, 7.56, 22.44], [3.07, 5.68, 22.49], [1.54, 2.55, 23.48], [1.54, 0.65, 23.41], [0.01, 0.06, 24.32], [3.07, 5.01, 24.25], [3.05, 8.23, 24.2], [3.07, 3.19, 24.3], [1.51, 7.59, 25.05], [1.54, 5.66, 25.19], [1.54, 12.46, 7.59], [1.54, 10.76, 7.53], [3.07, 9.98, 8.14], [3.07, 15.13, 8.45], [3.07, 18.26, 8.38], [3.07, 13.32, 8.15], [1.54, 17.68, 9.11], [1.54, 15.75, 9.19], [0.0, 12.53, 10.09], [3.07, 10.69, 10.06], [1.54, 10.06, 10.93], [1.54, 15.11, 10.99], [1.54, 18.24, 10.97], [1.54, 13.23, 10.92], [3.07, 17.64, 11.83], [3.07, 15.73, 11.83], [1.54, 12.58, 12.72], [1.54, 10.69, 12.72], [3.07, 10.06, 13.61], [3.07, 15.1, 13.61], [3.07, 18.24, 13.61], [3.07, 13.21, 13.61], [1.54, 17.61, 14.5], [1.54, 15.72, 14.5], [0.0, 12.58, 15.39], [0.0, 10.69, 15.39], [1.54, 10.06, 16.27], [1.54, 15.1, 16.27], [1.54, 18.24, 16.27], [1.54, 13.21, 16.27], [3.07, 17.61, 17.16], [3.07, 15.72, 17.16], [1.54, 12.58, 18.05], [1.54, 10.69, 18.05], [3.07, 10.06, 18.94], [3.07, 15.1, 18.94], [3.07, 18.24, 18.94], [3.07, 13.21, 18.94], [1.54, 17.61, 19.82], [1.54, 15.72, 19.82], [0.0, 12.58, 20.71], [3.07, 10.69, 20.7], [1.53, 10.07, 21.58], [1.54, 15.07, 21.58], [1.54, 18.25, 21.59], [1.54, 13.2, 21.59], [0.01, 17.59, 22.43], [0.01, 15.71, 22.46], [1.54, 12.58, 23.4], [1.52, 10.7, 23.35], [3.06, 10.13, 24.22], [0.03, 15.0, 24.21], [0.02, 18.25, 24.21], [3.07, 13.15, 24.24], [1.55, 17.52, 24.94], [1.56, 15.68, 25.11], [1.45, 17.88, 35.67], [2.99, 16.44, 35.26], [1.45, 16.45, 34.25], [2.99, 15.01, 33.64], [1.45, 16.44, 32.16], [2.99, 15.01, 31.6], [1.45, 15.01, 30.6], [2.99, 16.42, 30.02], [1.49, 17.83, 28.58], [3.0, 16.34, 27.77], [1.47, 16.28, 26.75], [2.81, 14.58, 26.53], [1.45, 0.63, 35.67], [2.99, 19.32, 35.26], [1.45, 19.32, 34.25], [2.99, 17.88, 33.64], [1.45, 19.32, 32.16], [2.99, 17.88, 31.6], [1.46, 17.85, 30.62], [3.01, 19.3, 30.11], [1.49, 0.65, 28.63], [3.03, 19.33, 28.12], [1.5, 19.36, 27.14], [3.05, 18.05, 26.62], [1.45, 3.51, 35.67], [2.99, 2.07, 35.26], [1.45, 2.07, 34.25], [2.99, 0.63, 33.64], [1.45, 2.07, 32.16], [2.99, 0.63, 31.6], [1.46, 0.64, 30.65], [3.01, 2.12, 30.06], [1.49, 3.52, 28.41], [3.03, 2.04, 28.02], [1.51, 1.93, 26.98], [3.05, 0.54, 26.56], [1.45, 6.38, 35.67], [2.99, 4.94, 35.26], [1.45, 4.94, 34.25], [2.99, 3.51, 33.64], [1.45, 4.94, 32.16], [2.99, 3.5, 31.6], [1.46, 3.52, 30.58], [3.0, 4.91, 30.0], [1.45, 6.35, 28.57], [3.03, 4.84, 27.77], [1.49, 4.99, 26.74], [3.06, 3.07, 26.31], [1.45, 9.26, 35.67], [2.99, 7.82, 35.26], [1.45, 7.82, 34.25], [2.99, 6.38, 33.64], [1.45, 7.82, 32.16], [2.99, 6.38, 31.6], [1.46, 6.36, 30.6], [2.99, 7.83, 30.07], [1.45, 9.37, 28.58], [3.0, 7.97, 28.05], [1.46, 7.98, 27.09], [3.0, 6.55, 26.67], [1.45, 12.13, 35.67], [2.99, 10.69, 35.26], [1.45, 10.69, 34.25], [2.99, 9.26, 33.64], [1.45, 10.69, 32.16], [2.99, 9.25, 31.6], [1.45, 9.26, 30.63], [2.98, 10.7, 30.09], [1.42, 12.08, 28.66], [2.96, 10.89, 27.96], [1.43, 10.86, 26.99], [2.98, 9.55, 26.51], [1.45, 15.01, 35.67], [2.99, 13.57, 35.26], [1.45, 13.57, 34.25], [2.99, 12.13, 33.64], [1.45, 13.57, 32.16], [2.99, 12.13, 31.6], [1.45, 12.13, 30.68], [2.97, 13.58, 30.07], [1.4, 15.01, 28.51], [2.93, 13.34, 28.02], [1.36, 13.32, 27.09], [3.02, 12.08, 26.07]], "relaxed_positions_A": [[1.54, 2.4, 7.59], [1.54, 0.69, 7.53], [3.07, 20.05, 8.14], [3.07, 5.07, 8.45], [3.07, 8.19, 8.38], [3.07, 3.26, 8.15], [1.54, 7.62, 9.11], [1.54, 5.69, 9.19], [0.0, 2.47, 10.09], [3.07, 0.63, 10.06], [1.54, 0.0, 10.93], [1.54, 5.05, 10.99], [1.54, 8.18, 10.97], [1.54, 3.17, 10.92], [3.07, 7.58, 11.83], [3.07, 5.66, 11.83], [1.54, 2.52, 12.72], [1.54, 0.62, 12.72], [3.07, 0.0, 13.61], [3.07, 5.03, 13.61], [3.07, 8.18, 13.61], [3.07, 3.15, 13.61], [1.54, 7.55, 14.5], [1.54, 5.66, 14.5], [0.0, 2.52, 15.39], [0.0, 0.62, 15.39], [1.54, 0.0, 16.27], [1.54, 5.03, 16.27], [1.54, 8.18, 16.27], [1.54, 3.15, 16.27], [3.07, 7.55, 17.16], [3.07, 5.66, 17.16], [1.54, 2.52, 18.05], [1.54, 0.62, 18.05], [3.07, 0.0, 18.94], [3.07, 5.03, 18.94], [3.07, 8.18, 18.94], [3.07, 3.15, 18.94], [1.54, 7.55, 19.82], [1.54, 5.66, 19.82], [3.07, 2.53, 20.74], [-0.0, 0.63, 20.73], [1.54, 0.03, 21.63], [1.54, 5.03, 21.6], [1.53, 8.2, 21.58], [1.54, 3.15, 21.63], [3.07, 7.56, 22.43], [3.07, 5.69, 22.47], [1.54, 2.56, 23.48], [1.54, 0.65, 23.42], [0.0, 0.06, 24.33], [3.08, 5.0, 24.23], [3.06, 8.21, 24.2], [3.08, 3.19, 24.3], [1.52, 7.56, 25.07], [1.54, 5.65, 25.15], [1.54, 12.46, 7.59], [1.54, 10.76, 7.53], [3.07, 9.98, 8.14], [3.07, 15.13, 8.45], [3.07, 18.26, 8.38], [3.07, 13.32, 8.15], [1.54, 17.68, 9.11], [1.54, 15.75, 9.19], [0.0, 12.53, 10.09], [3.07, 10.69, 10.06], [1.54, 10.06, 10.93], [1.54, 15.11, 10.99], [1.54, 18.24, 10.97], [1.54, 13.23, 10.92], [3.07, 17.64, 11.83], [3.07, 15.73, 11.83], [1.54, 12.58, 12.72], [1.54, 10.69, 12.72], [3.07, 10.06, 13.61], [3.07, 15.1, 13.61], [3.07, 18.24, 13.61], [3.07, 13.21, 13.61], [1.54, 17.61, 14.5], [1.54, 15.72, 14.5], [0.0, 12.58, 15.39], [0.0, 10.69, 15.39], [1.54, 10.06, 16.27], [1.54, 15.1, 16.27], [1.54, 18.24, 16.27], [1.54, 13.21, 16.27], [3.07, 17.61, 17.16], [3.07, 15.72, 17.16], [1.54, 12.58, 18.05], [1.54, 10.69, 18.05], [3.07, 10.06, 18.94], [3.07, 15.1, 18.94], [3.07, 18.24, 18.94], [3.07, 13.21, 18.94], [1.54, 17.61, 19.82], [1.54, 15.72, 19.82], [-0.0, 12.58, 20.72], [3.07, 10.69, 20.71], [1.53, 10.07, 21.59], [1.54, 15.07, 21.59], [1.54, 18.25, 21.59], [1.54, 13.2, 21.62], [0.0, 17.59, 22.43], [0.0, 15.7, 22.47], [1.53, 12.57, 23.43], [1.53, 10.69, 23.37], [3.06, 10.11, 24.24], [0.01, 15.01, 24.23], [0.0, 18.26, 24.19], [3.07, 13.15, 24.29], [1.54, 17.56, 24.96], [1.55, 15.71, 25.11], [1.49, 17.9, 35.74], [3.03, 16.46, 35.33], [1.49, 16.46, 34.32], [3.03, 15.02, 33.71], [1.49, 16.46, 32.23], [3.03, 15.02, 31.67], [1.49, 15.03, 30.66], [3.03, 16.43, 30.09], [1.5, 17.85, 28.68], [3.03, 16.36, 27.85], [1.5, 16.34, 26.77], [2.95, 14.66, 26.56], [1.49, 0.65, 35.74], [3.03, 19.33, 35.33], [1.49, 19.33, 34.32], [3.03, 17.9, 33.71], [1.49, 19.33, 32.23], [3.03, 17.89, 31.67], [1.49, 17.87, 30.69], [3.03, 19.32, 30.16], [1.5, 0.67, 28.7], [3.04, 19.35, 28.18], [1.51, 19.37, 27.2], [3.04, 18.02, 26.71], [1.49, 3.52, 35.74], [3.03, 2.08, 35.33], [1.49, 2.08, 34.32], [3.03, 0.64, 33.71], [1.49, 2.08, 32.23], [3.03, 0.64, 31.67], [1.49, 0.66, 30.71], [3.04, 2.14, 30.11], [1.51, 3.56, 28.47], [3.05, 2.06, 28.06], [1.51, 1.95, 27.05], [3.05, 0.54, 26.59], [1.49, 6.4, 35.74], [3.03, 4.96, 35.33], [1.49, 4.96, 34.32], [3.03, 3.52, 33.71], [1.49, 4.96, 32.23], [3.03, 3.52, 31.67], [1.49, 3.54, 30.64], [3.03, 4.91, 30.06], [1.49, 6.34, 28.63], [3.04, 4.85, 27.74], [1.51, 5.01, 26.7], [3.06, 3.07, 26.34], [1.49, 9.27, 35.74], [3.03, 7.83, 35.33], [1.49, 7.83, 34.32], [3.03, 6.4, 33.71], [1.49, 7.83, 32.23], [3.03, 6.39, 31.67], [1.49, 6.37, 30.66], [3.03, 7.85, 30.13], [1.49, 9.39, 28.63], [3.03, 7.98, 28.11], [1.49, 7.97, 27.14], [3.02, 6.61, 26.74], [1.49, 12.15, 35.74], [3.03, 10.71, 35.33], [1.49, 10.71, 34.32], [3.03, 9.27, 33.71], [1.49, 10.71, 32.23], [3.03, 9.27, 31.67], [1.49, 9.27, 30.7], [3.03, 10.72, 30.14], [1.48, 12.1, 28.68], [3.02, 10.83, 28.02], [1.49, 10.84, 26.98], [3.02, 9.52, 26.5], [1.49, 15.02, 35.74], [3.03, 13.58, 35.33], [1.49, 13.58, 34.32], [3.03, 12.15, 33.71], [1.49, 13.58, 32.23], [3.03, 12.14, 31.67], [1.49, 12.15, 30.72], [3.02, 13.59, 30.12], [1.48, 15.05, 28.58], [3.01, 13.42, 28.08], [1.46, 13.39, 27.13], [3.04, 12.14, 26.22]], "largest_force_eV_per_A": 0.038}, "notes_on_the_results": {"warnings": ["Alone, the slab of SiC has states deep in its gap, as a face that isn't fully reconstructed does. Its bare levels, the dipole and the work may therefore be far from a real surface's, and so may the line-up where the crystals hardly bond."]}, "run_times": ["structure search with the learned potential PET-MAD and D3 (196 atoms): 648 s on 16 vCPUs (AMD EPYC).", "r²SCAN+rVV10 potentials and edges of a bulk crystal in our DFT code (8 atoms): 9 s on 16 vCPUs (AMD EPYC).", "HSE06 band edges of a bulk crystal in our DFT code (8 atoms): 6 s on 16 vCPUs (AMD EPYC).", "r²SCAN+rVV10 relaxation of a slab in our DFT code, 3 runs (84 to 196 atoms): 115 to 1,772 s each on 16 vCPUs (Intel Xeon).", "r²SCAN+rVV10 single point of a slab in our DFT code, 3 runs (84 to 196 atoms): 71 to 636 s each on 16 vCPUs (Intel Xeon)."]}